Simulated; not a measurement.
{"material": "Pnma MoO₃(100) on Fd-3m ZnAl₂S₄(111)", "family": "junctions of semiconductors and insulators", "design": {"substrate": "ZnAl2S4", "film": "MoO3", "fit": 1}, "method": "One abrupt interface between two stoichiometric slabs in vacuum, at 0 K, with the film strained to the substrate. Indices are on the axes of each space group's standard setting. Each crystal was relaxed beforehand in r²SCAN+rVV10 in VASP. The learned potential PET-MAD ranked its faces and endings, and with D3 chose the arrangement, and but for magnetic metals and some other magnets set the film's thinning and inner displacements and each slab's far face, which DFT holds as they are. r²SCAN+rVV10 in our DFT code (PAW, 480 eV, dipole correction) relaxed up to 6 Å on each side of the interface, and the same atoms of each slab alone, for up to three pairs of endings. The values are those of the pair with the highest work of separation less the cost of its two cuts, which is the potential's less what the bare slabs gain in DFT. Band edges are those of the unstrained bulk crystals in HSE06, plus any spin–orbit shift from r²SCAN in VASP, lined up by the atoms' potentials in each slab's middle, and followed to the interface along any field there.", "check_against_measurements": {"summary": "The valence offsets were compared with published measurements on 103 pairs, whatever face was measured, and the conduction offsets on 40, many of them derived from measured gaps. They were 0.91 and 0.93 eV off (root mean square). Half of the valence offsets were within 0.38 eV, but 19 missed by over 1 eV, and the worst by 3.9 eV. Sorted afterwards, those with a face that is said to be made neutral by a partly filled plane, or with a warning of a field, did no better than predicting no change, and those with a gap of over 6 eV were about 1.2 eV off. The work and the dipole are unchecked. About a fifth of the library was added after this comparison: most of its magnets, ordered alloys and semimetals, every crystal of over 24 atoms, and those with Pr, Nd or a noble gas.", "properties": {"valence offset": {"bar": "missed, with a mean error in a change of 0.92 eV, against a bar of 0.35 and 1.76 for predicting no change", "least_change_taken_as_resolved": "0.95 eV"}, "conduction offset": {"bar": "missed, with a mean error in a change of 0.70 eV, against a bar of 0.35 and 1.42 for predicting no change", "least_change_taken_as_resolved": "0.95 eV"}}}, "known_limit": "Our DFT code often warns that a k-mesh, which is shifted off Γ, lacks the crystal's symmetry. For 107 bulk crystals with that warning, the HSE06 gaps were within 0.1 eV of VASP's. Its effect on the slabs is untested.", "warnings": ["Nothing tests how far the two crystals would react in time, or whether this interface could be grown. Other faces, endings or oxygen contents can give very different values."], "caution": "Some of these results are doubtful; see the notes after them.", "substrate": {"formula": "ZnAl2S4", "space_group": "Fd-3m", "lattice_lengths_A": [9.982, 9.982, 9.982], "face": "(111)", "cells_in_the_ending": 2, "outer_planes_before_relaxing": "Al, Zn₂ at 0.7 Å, S₈ at 1.5 Å, Al₆ at 2.9 Å", "on_the_relaxed_bare_face": "each element's outermost atom lies at a depth of 0.0 Å for Al, 0.6 Å for Zn and 0.7 Å for S", "hse06_gap_eV": 3.41, "r2scan_rvv10_gap_without_spin_orbit_coupling_eV": 2.87, "spin_orbit_coupling_included": true, "bare_ionisation_energy_eV": 6.08, "bare_electron_affinity_eV": 2.66}, "film": {"formula": "MoO3", "space_group": "Pnma", "lattice_lengths_A": [13.616, 3.687, 3.901], "face": "(100)", "cells_in_the_ending": 1, "outer_planes_before_relaxing": "O, MoO at 1.8 Å, O at 2.2 Å", "on_the_relaxed_bare_face": "each element's outermost atom lies at a depth of 0.0 Å for O and 1.7 Å for Mo", "note": "The lattice lengths are the unstrained crystal's, and the bare levels the strained film's.", "hse06_gap_eV": 3.2, "r2scan_rvv10_gap_without_spin_orbit_coupling_eV": 2.25, "spin_orbit_coupling_included": true, "bare_ionisation_energy_eV": 9.61, "bare_electron_affinity_eV": 6.4}, "fit": "6 cells of MoO₃(100) on 2 of ZnAl₂S₄(111), with [010] along [1-10], in 86.3 Å² and 256 atoms; the film is strained by +4.5% and −4.3% in the plane and +0.5% along its normal", "values": {"valence_offset_eV": -2.96, "conduction_offset_eV": -3.17, "work_of_separation_J_per_m2": 0.6, "shortest_distance_across_A": 1.82, "interface_dipole_eV": 0.56, "alignment": "staggered (type II), with the lower conduction edge in MoO₃ and the higher valence edge in ZnAl₂S₄"}, "standard_errors": {"valence_offset_eV": 0.2, "conduction_offset_eV": 0.2, "interface_dipole_eV": 0.2}, "definitions": {"valence_offset_eV": "The film's valence edge less the substrate's.", "conduction_offset_eV": "The film's conduction edge less the substrate's.", "work_of_separation_J_per_m2": "The energy to part the interface into two relaxed slabs, with the film still strained.", "shortest_distance_across_A": "The shortest distance between an atom of the substrate and one of the film.", "interface_dipole_eV": "How far joining raises the film's levels against the substrate's, from where a common vacuum level puts them.", "standard_errors": "Rough allowances for tied endings, a field in a slab, charge in r²SCAN's bands or a semimetal's gap on the k-mesh. They aren't statistical, and leave out the method's own error."}, "search": ["the learned potential PET-MAD, with D3's dispersion, relaxed 32 placings, and has a work of separation of 0.90 J/m² for this one", "ZnAl₂S₄(111) is made neutral by a partly filled outer plane, and ends, before relaxing and in 2 cells of its face, in Al, Zn₂ at 0.7 Å, S₈ at 1.5 Å, Al₆ at 2.9 Å", "MoO₃ ends, before relaxing and in one cell of its face, in O, MoO at 1.8 Å, O at 2.2 Å"], "other_endings": [], "bonding": "shortest distance across 1.82 Å (O–Al, the film's atom first); contacts within 1.17 times their covalent radii and 0.7 Å of both atoms' shortest: O–Al 2.3 per nm² at 1.82–1.93 Å, O–Zn 1.2 per nm² at 2.08 Å", "structure": {"cell_A": [[-3.529, 6.113, 0.0], [-10.587, -6.113, 0.0], [0.0, 0.0, 57.6]], "symbols": "Al Zn Zn S S S S S S S S Al Al Al Al Al Al S S S S S S S S Zn Zn Al Al Zn Zn S S S S S S S S Al Al Al Al Al Al S S S S S S S S Zn Zn Al Al Zn Zn S S S S S S S S Al Al Al Al Al Al S S S S S S S S Zn Zn Al Al Zn Zn S S S S S S S S Al Al Al Al Al Al S S S S S S S S Zn Zn Al O Mo O O O O Mo O O Mo O O O O Mo O O Mo O O O O Mo O O Mo O O O O Mo O O Mo O O O O Mo O O Mo O O O O Mo O O Mo O O O O Mo O O Mo O O O O Mo O O Mo O O O O Mo O O Mo O O O O Mo O O Mo O O O O Mo O O Mo O O O O Mo O O Mo O O O O Mo O O Mo O O O O Mo O O Mo O O O O Mo O O Mo O O O O Mo O O Mo O O O O Mo O O Mo O O O O Mo O", "substrate_atoms": 112, "positions_from_the_learned_potential_A": [[-7.09, 4.05, 6.96], [-10.84, 1.89, 7.83], [-3.34, 2.14, 7.61], [-8.98, -2.91, 7.73], [-8.78, 3.07, 7.85], [-10.54, -0.21, 7.73], [-5.38, 3.07, 7.84], [-12.11, -2.92, 7.69], [-3.55, -0.08, 7.84], [-3.55, 6.1, 7.91], [-7.03, 0.0, 7.95], [-5.42, -0.99, 9.32], [-5.15, 5.18, 9.31], [-7.1, 1.9, 9.32], [-12.31, -1.0, 9.09], [-8.85, -1.03, 9.13], [-10.55, -4.05, 9.09], [-7.05, 4.08, 10.45], [-10.59, -2.04, 10.49], [-8.73, 0.92, 10.66], [-12.49, 0.94, 10.6], [-7.09, -1.91, 10.65], [-1.63, 0.99, 10.63], [-5.39, 0.96, 10.66], [-3.49, 4.2, 10.63], [-7.12, -4.11, 11.41], [-3.49, 2.06, 11.43], [-0.0, 0.0, 12.11], [-7.06, 0.0, 12.11], [-3.53, -2.04, 12.83], [-10.59, -2.04, 12.83], [-5.42, -0.94, 13.6], [-1.63, -0.94, 13.6], [-7.06, 1.89, 13.6], [-12.48, -0.94, 13.6], [-8.69, -0.94, 13.6], [-10.59, -4.22, 13.6], [-7.06, -4.08, 13.71], [-3.53, 2.04, 13.71], [-1.76, 1.02, 14.99], [-8.82, -5.09, 14.99], [-3.53, 4.08, 14.99], [-8.82, 1.02, 14.99], [-5.29, 1.02, 14.99], [-7.06, -2.04, 14.99], [-0.0, 0.0, 16.27], [-7.06, 0.0, 16.27], [-5.16, 2.98, 16.38], [-5.42, -3.13, 16.38], [-3.53, 0.15, 16.38], [-8.69, -3.13, 16.38], [-1.89, 2.98, 16.38], [-10.59, 0.15, 16.38], [-3.53, -2.04, 17.15], [-10.59, -2.04, 17.15], [-7.06, -4.08, 17.87], [-3.53, 2.04, 17.87], [-0.0, 0.0, 18.59], [-7.06, 0.0, 18.59], [-1.89, 1.09, 19.36], [-8.69, -5.02, 19.36], [-3.53, 3.93, 19.36], [-8.95, 1.09, 19.36], [-5.16, 1.09, 19.36], [-7.06, -2.19, 19.36], [-3.53, -2.04, 19.47], [-10.59, -2.04, 19.47], [-8.82, -3.06, 20.75], [-5.29, -3.06, 20.75], [-10.59, 0.0, 20.75], [-5.29, 3.06, 20.75], [-1.76, 3.06, 20.75], [-3.53, -0.0, 20.75], [-7.06, -4.08, 22.03], [-3.53, 2.04, 22.03], [-12.22, -1.09, 22.14], [-1.89, -1.09, 22.14], [-10.59, -3.93, 22.14], [-5.16, -1.09, 22.14], [-8.95, -1.09, 22.14], [-7.06, 2.19, 22.14], [-0.0, 0.0, 22.91], [-7.06, 0.0, 22.91], [-3.53, -2.04, 23.63], [-10.59, -2.04, 23.63], [-10.61, 2.02, 24.37], [-3.49, 2.05, 24.36], [-8.95, -3.0, 25.1], [-8.71, 3.1, 25.08], [-10.59, -0.15, 25.1], [-5.41, 3.12, 25.06], [-12.21, -2.98, 25.1], [-3.52, -0.14, 25.06], [-14.1, -0.0, 25.22], [-7.08, -0.03, 25.23], [-5.23, -1.04, 26.47], [-5.27, 5.09, 26.58], [-7.02, 2.08, 26.48], [-12.34, -1.04, 26.63], [-8.9, -1.08, 26.52], [-10.59, -4.08, 26.63], [-7.06, 4.06, 27.71], [-10.56, -2.04, 27.83], [-8.67, 0.95, 27.94], [-12.53, 0.9, 27.93], [-7.02, -1.93, 27.92], [-1.62, 0.9, 27.92], [-5.45, 0.91, 27.85], [-3.54, 4.22, 27.91], [-10.67, 1.95, 28.43], [-3.48, 2.04, 27.93], [-7.15, -0.11, 29.3], [-6.59, 2.19, 50.64], [-6.78, 2.08, 48.99], [-8.28, 1.22, 48.8], [-7.31, 3.82, 48.38], [-10.01, 0.22, 46.53], [-9.05, 2.81, 46.16], [-10.53, 1.96, 45.94], [-10.7, 1.86, 44.28], [-8.03, 1.36, 43.76], [-7.86, 1.46, 42.09], [-9.89, 0.26, 41.88], [-9.1, 2.77, 41.51], [-8.19, 1.28, 39.7], [-7.41, 3.79, 39.33], [-9.44, 2.59, 39.12], [-9.26, 2.68, 37.45], [-6.6, 2.18, 36.94], [-6.78, 2.07, 35.29], [-8.26, 1.2, 35.06], [-7.3, 3.8, 34.68], [-10.01, 0.22, 32.75], [-9.05, 2.8, 32.5], [-10.52, 1.96, 32.21], [-10.59, 1.93, 30.51], [-10.12, 0.16, 50.64], [-10.31, 0.05, 48.99], [-11.8, -0.81, 48.8], [-10.84, 1.78, 48.38], [-2.95, 4.3, 46.53], [-12.58, 0.78, 46.16], [-14.06, -0.08, 45.94], [-3.64, 5.94, 44.28], [-11.56, -0.68, 43.76], [-11.38, -0.58, 42.09], [-2.83, 4.34, 41.88], [-12.63, 0.74, 41.51], [-11.72, -0.76, 39.7], [-10.94, 1.75, 39.33], [-12.97, 0.55, 39.12], [-12.79, 0.64, 37.45], [-10.12, 0.14, 36.94], [-10.3, 0.05, 35.28], [-11.79, -0.79, 35.04], [-10.83, 1.78, 34.63], [-2.89, 4.29, 32.78], [-12.54, 0.79, 32.29], [-14.04, -0.08, 32.19], [-3.7, 5.91, 30.55], [-3.06, 4.23, 50.64], [-3.25, 4.12, 48.99], [-4.75, 3.26, 48.8], [-3.78, 5.85, 48.38], [-6.48, 2.26, 46.53], [-5.52, 4.85, 46.16], [-7.0, 4.0, 45.94], [-7.17, 3.9, 44.28], [-4.5, 3.4, 43.76], [-4.33, 3.49, 42.09], [-6.36, 2.3, 41.88], [-5.57, 4.81, 41.51], [-4.66, 3.32, 39.7], [-3.88, 5.83, 39.33], [-5.91, 4.63, 39.12], [-5.73, 4.72, 37.45], [-3.07, 4.21, 36.94], [-3.22, 4.13, 35.28], [-4.7, 3.26, 35.03], [-3.77, 5.85, 34.65], [-6.49, 2.24, 32.85], [-5.49, 4.87, 32.4], [-6.97, 4.0, 32.28], [-7.25, 3.82, 30.64], [-4.83, -0.86, 50.64], [-5.02, -0.97, 48.99], [-6.51, -1.83, 48.8], [-5.55, 0.76, 48.38], [-8.24, -2.83, 46.53], [-7.29, -0.24, 46.16], [-8.77, -1.1, 45.94], [-8.93, -1.19, 44.28], [-6.27, -1.7, 43.76], [-6.09, -1.6, 42.09], [-8.13, -2.79, 41.88], [-7.33, -0.28, 41.51], [-6.43, -1.78, 39.7], [-5.64, 0.74, 39.33], [-7.67, -0.46, 39.12], [-7.5, -0.38, 37.45], [-4.83, -0.88, 36.94], [-5.02, -0.98, 35.29], [-6.51, -1.83, 35.06], [-5.52, 0.76, 34.59], [-8.24, -2.84, 32.74], [-7.33, -0.28, 32.84], [-8.73, -1.08, 32.28], [-8.41, -0.85, 30.56], [-8.36, -2.9, 50.64], [-8.55, -3.01, 48.99], [-10.04, -3.87, 48.8], [-9.08, -1.28, 48.38], [-1.19, 1.24, 46.53], [-10.81, -2.28, 46.16], [-12.3, -3.14, 45.94], [-1.88, 2.88, 44.28], [-9.8, -3.73, 43.76], [-9.62, -3.64, 42.09], [-1.07, 1.28, 41.88], [-10.86, -2.32, 41.51], [-9.96, -3.82, 39.7], [-9.17, -1.3, 39.33], [-11.2, -2.5, 39.12], [-11.02, -2.41, 37.45], [-8.36, -2.92, 36.94], [-8.53, -3.01, 35.28], [-10.0, -3.88, 35.04], [-9.11, -1.31, 34.62], [-1.14, 1.29, 32.78], [-10.66, -2.19, 32.22], [-12.16, -3.07, 32.22], [-1.88, 2.87, 30.59], [-1.3, 1.17, 50.64], [-1.49, 1.06, 48.99], [-2.98, 0.2, 48.8], [-2.02, 2.8, 48.38], [-4.71, -0.8, 46.53], [-3.76, 1.79, 46.16], [-5.24, 0.94, 45.94], [-5.41, 0.84, 44.28], [-2.74, 0.34, 43.76], [-2.56, 0.44, 42.09], [-4.6, -0.76, 41.88], [-3.81, 1.75, 41.51], [-2.9, 0.26, 39.7], [-2.11, 2.77, 39.33], [-4.14, 1.57, 39.12], [-3.97, 1.66, 37.45], [-1.3, 1.16, 36.94], [-1.46, 1.07, 35.28], [-2.95, 0.23, 35.03], [-1.98, 2.81, 34.61], [-4.73, -0.82, 32.84], [-3.96, 1.66, 31.98], [-5.4, 0.83, 32.27], [-6.09, 0.45, 30.66]], "relaxed_positions_A": [[-7.09, 4.05, 6.96], [-10.84, 1.89, 7.83], [-3.34, 2.14, 7.61], [-8.98, -2.91, 7.73], [-8.78, 3.07, 7.85], [-10.54, -0.21, 7.73], [-5.38, 3.07, 7.84], [-12.11, -2.92, 7.69], [-3.55, -0.08, 7.84], [-3.55, 6.1, 7.91], [-7.03, 0.0, 7.95], [-5.42, -0.99, 9.32], [-5.15, 5.18, 9.31], [-7.1, 1.9, 9.32], [-12.31, -1.0, 9.09], [-8.85, -1.03, 9.13], [-10.55, -4.05, 9.09], [-7.05, 4.08, 10.45], [-10.59, -2.04, 10.49], [-8.73, 0.92, 10.66], [-12.49, 0.94, 10.6], [-7.09, -1.91, 10.65], [-1.63, 0.99, 10.63], [-5.39, 0.96, 10.66], [-3.49, 4.2, 10.63], [-7.12, -4.11, 11.41], [-3.49, 2.06, 11.43], [0.0, 0.0, 12.11], [-7.06, 0.0, 12.11], [-3.53, -2.04, 12.83], [-10.59, -2.04, 12.83], [-5.42, -0.94, 13.6], [-1.63, -0.94, 13.6], [-7.06, 1.89, 13.6], [-12.48, -0.94, 13.6], [-8.69, -0.94, 13.6], [-10.59, -4.22, 13.6], [-7.06, -4.08, 13.71], [-3.53, 2.04, 13.71], [-1.76, 1.02, 14.99], [-8.82, -5.09, 14.99], [-3.53, 4.08, 14.99], [-8.82, 1.02, 14.99], [-5.29, 1.02, 14.99], [-7.06, -2.04, 14.99], [0.0, 0.0, 16.27], [-7.06, 0.0, 16.27], [-5.16, 2.98, 16.38], [-5.42, -3.13, 16.38], [-3.53, 0.15, 16.38], [-8.69, -3.13, 16.38], [-1.89, 2.98, 16.38], [-10.59, 0.15, 16.38], [-3.53, -2.04, 17.15], [-10.59, -2.04, 17.15], [-7.06, -4.08, 17.87], [-3.53, 2.04, 17.87], [0.0, 0.0, 18.59], [-7.06, 0.0, 18.59], [-1.89, 1.09, 19.36], [-8.69, -5.02, 19.36], [-3.53, 3.93, 19.36], [-8.95, 1.09, 19.36], [-5.16, 1.09, 19.36], [-7.06, -2.19, 19.36], [-3.53, -2.04, 19.47], [-10.59, -2.04, 19.47], [-8.82, -3.06, 20.75], [-5.29, -3.06, 20.75], [-10.59, 0.0, 20.75], [-5.29, 3.06, 20.75], [-1.76, 3.06, 20.75], [-3.53, 0.0, 20.75], [-7.06, -4.08, 22.03], [-3.53, 2.04, 22.03], [-12.22, -1.09, 22.14], [-1.89, -1.09, 22.14], [-10.59, -3.93, 22.14], [-5.16, -1.09, 22.14], [-8.95, -1.09, 22.14], [-7.06, 2.19, 22.14], [0.0, 0.0, 22.91], [-7.06, 0.0, 22.91], [-3.53, -2.04, 23.63], [-10.59, -2.04, 23.63], [-10.61, 2.02, 24.34], [-3.5, 2.05, 24.33], [-8.94, -2.99, 25.13], [-8.71, 3.11, 25.11], [-10.58, -0.14, 25.14], [-5.4, 3.13, 25.09], [-12.21, -2.98, 25.13], [-3.51, -0.13, 25.09], [-14.1, 0.0, 25.24], [-7.08, -0.02, 25.27], [-5.22, -1.03, 26.48], [-5.27, 5.1, 26.57], [-7.03, 2.1, 26.49], [-12.36, -1.06, 26.62], [-8.89, -1.07, 26.54], [-10.61, -4.07, 26.61], [-7.05, 4.08, 27.76], [-10.58, -2.05, 27.87], [-8.68, 0.97, 27.99], [-12.53, 0.9, 27.93], [-7.01, -1.92, 27.98], [-1.62, 0.9, 27.96], [-5.45, 0.92, 27.88], [-3.55, 4.23, 27.96], [-10.67, 1.96, 28.47], [-3.48, 2.05, 27.95], [-7.13, -0.08, 29.32], [-6.62, 2.21, 50.58], [-6.81, 2.1, 48.93], [-8.3, 1.24, 48.75], [-7.34, 3.83, 48.33], [-10.03, 0.24, 46.48], [-9.08, 2.83, 46.11], [-10.56, 1.98, 45.89], [-10.72, 1.88, 44.23], [-8.06, 1.38, 43.7], [-7.88, 1.48, 42.04], [-9.92, 0.28, 41.83], [-9.12, 2.79, 41.45], [-8.22, 1.3, 39.65], [-7.43, 3.81, 39.27], [-9.46, 2.61, 39.07], [-9.29, 2.7, 37.4], [-6.62, 2.2, 36.89], [-6.81, 2.09, 35.23], [-8.29, 1.22, 35.04], [-7.33, 3.83, 34.67], [-10.02, 0.22, 32.82], [-9.1, 2.79, 32.47], [-10.61, 1.93, 32.24], [-10.73, 1.88, 30.55], [-10.15, 0.18, 50.58], [-10.34, 0.06, 48.93], [-11.83, -0.79, 48.75], [-10.87, 1.8, 48.33], [-2.98, 4.32, 46.48], [-12.6, 0.8, 46.11], [-14.09, -0.06, 45.89], [-3.67, 5.96, 44.23], [-11.59, -0.66, 43.7], [-11.41, -0.56, 42.04], [-2.86, 4.36, 41.83], [-12.65, 0.76, 41.45], [-11.75, -0.74, 39.65], [-10.96, 1.77, 39.27], [-12.99, 0.57, 39.07], [-12.81, 0.66, 37.4], [-10.15, 0.16, 36.89], [-10.34, 0.06, 35.23], [-11.84, -0.78, 35.03], [-10.86, 1.79, 34.61], [-2.91, 4.27, 32.79], [-12.61, 0.78, 32.38], [-14.13, -0.09, 32.2], [-3.7, 5.93, 30.56], [-3.09, 4.25, 50.58], [-3.28, 4.14, 48.93], [-4.77, 3.28, 48.75], [-3.81, 5.87, 48.33], [-6.5, 2.28, 46.48], [-5.55, 4.87, 46.11], [-7.03, 4.01, 45.89], [-7.2, 3.92, 44.23], [-4.53, 3.42, 43.7], [-4.35, 3.51, 42.04], [-6.39, 2.32, 41.83], [-5.6, 4.83, 41.45], [-4.69, 3.34, 39.65], [-3.9, 5.85, 39.27], [-5.93, 4.65, 39.07], [-5.76, 4.74, 37.4], [-3.09, 4.23, 36.89], [-3.27, 4.13, 35.22], [-4.74, 3.26, 35.01], [-3.82, 5.85, 34.6], [-6.51, 2.27, 32.93], [-5.54, 4.86, 32.4], [-7.05, 3.97, 32.28], [-7.3, 3.77, 30.65], [-4.85, -0.84, 50.58], [-5.04, -0.95, 48.93], [-6.54, -1.81, 48.75], [-5.57, 0.78, 48.33], [-8.27, -2.81, 46.48], [-7.31, -0.22, 46.11], [-8.79, -1.08, 45.89], [-8.96, -1.17, 44.23], [-6.29, -1.68, 43.7], [-6.12, -1.58, 42.04], [-8.15, -2.77, 41.83], [-7.36, -0.26, 41.45], [-6.45, -1.76, 39.65], [-5.67, 0.75, 39.27], [-7.7, -0.45, 39.07], [-7.52, -0.36, 37.4], [-4.86, -0.86, 36.89], [-5.05, -0.97, 35.23], [-6.54, -1.82, 35.04], [-5.54, 0.78, 34.59], [-8.27, -2.81, 32.82], [-7.33, -0.26, 32.85], [-8.74, -1.06, 32.28], [-8.4, -0.84, 30.57], [-8.38, -2.88, 50.58], [-8.57, -2.99, 48.93], [-10.07, -3.85, 48.75], [-9.1, -1.26, 48.33], [-1.21, 1.26, 46.48], [-10.84, -2.26, 46.11], [-12.32, -3.12, 45.89], [-1.9, 2.9, 44.23], [-9.82, -3.71, 43.7], [-9.65, -3.62, 42.04], [-1.09, 1.3, 41.83], [-10.89, -2.3, 41.45], [-9.98, -3.8, 39.65], [-9.2, -1.28, 39.27], [-11.23, -2.48, 39.07], [-11.05, -2.39, 37.4], [-8.39, -2.9, 36.89], [-8.57, -3.01, 35.23], [-10.05, -3.88, 35.03], [-9.14, -1.29, 34.64], [-1.2, 1.33, 32.79], [-10.7, -2.19, 32.2], [-12.21, -3.06, 32.14], [-1.9, 2.9, 30.51], [-1.33, 1.19, 50.58], [-1.52, 1.08, 48.93], [-3.01, 0.22, 48.75], [-2.05, 2.82, 48.33], [-4.74, -0.78, 46.48], [-3.78, 1.81, 46.11], [-5.26, 0.96, 45.89], [-5.43, 0.86, 44.23], [-2.77, 0.36, 43.7], [-2.59, 0.46, 42.04], [-4.62, -0.74, 41.83], [-3.83, 1.77, 41.45], [-2.93, 0.28, 39.65], [-2.14, 2.79, 39.27], [-4.17, 1.59, 39.07], [-3.99, 1.68, 37.4], [-1.33, 1.18, 36.89], [-1.51, 1.08, 35.22], [-3.0, 0.24, 35.01], [-2.01, 2.83, 34.65], [-4.74, -0.81, 32.9], [-3.96, 1.69, 32.03], [-5.41, 0.85, 32.32], [-6.1, 0.48, 30.71]], "largest_force_eV_per_A": 0.069}, "notes_on_the_results": {"warnings": ["The slab of ZnAl₂S₄ carries a field, by which its levels are put 0.14 eV higher at the interface than in its middle. The values are less sure for that.", "Alone, the slab of ZnAl₂S₄ has states deep in its gap, as a face that isn't fully reconstructed does. Its bare levels, the dipole and the work may therefore be far from a real surface's, and so may the line-up where the crystals hardly bond.", "In r²SCAN's narrower gaps the two crystals' bands overlap, so charge that passes between them may make the offsets too small."]}, "run_times": ["structure search with the learned potential PET-MAD and D3 (256 atoms): 906 s on 16 vCPUs (Intel Xeon).", "r²SCAN+rVV10 potentials and edges of a bulk crystal in our DFT code, 2 runs (14 to 16 atoms): 6 to 11 s each on 16 vCPUs (AMD EPYC, Intel Xeon).", "HSE06 band edges of a bulk crystal in our DFT code, 2 runs (14 to 16 atoms): 12 to 13 s each on 16 vCPUs (AMD EPYC, Intel Xeon).", "r²SCAN+rVV10 relaxation of a slab in our DFT code, 3 runs (112 to 256 atoms): 71 to 1,433 s each on 16 vCPUs (AMD EPYC).", "r²SCAN+rVV10 single point of a slab in our DFT code, 3 runs (112 to 256 atoms): 74 to 343 s each on 16 vCPUs (AMD EPYC, Intel Xeon)."]}